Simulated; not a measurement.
{"material": "I4/mcm Nb₅Si₃(100) on I-42m Cu₂ZnGeS₄(001)", "family": "metals on semiconductors and insulators", "design": {"substrate": "Cu2ZnGeS4", "film": "Nb5Si3", "fit": 1}, "method": "One abrupt interface between two stoichiometric slabs in vacuum, at 0 K, with the film strained to the substrate. Indices are on the axes of each space group's standard setting. Each crystal was relaxed beforehand in r²SCAN+rVV10 in VASP. The learned potential PET-MAD ranked its faces and endings, and with D3 chose the arrangement, and but for magnetic metals and some other magnets set the film's thinning and inner displacements and each slab's far face, which DFT holds as they are. r²SCAN+rVV10 in our DFT code (PAW, 480 eV, dipole correction) relaxed up to 6 Å on each side of the interface, and the same atoms of each slab alone, for up to three pairs of endings. The values are those of the pair with the highest work of separation less the cost of its two cuts, which is the potential's less what the bare slabs gain in DFT. Band edges are those of the unstrained bulk crystals in HSE06, plus any spin–orbit shift from r²SCAN in VASP, lined up by the atoms' potentials in each slab's middle, and followed to the interface along any field there.", "check_against_measurements": {"summary": "The barriers were compared with published measurements on 249 pairs, whatever face was measured and with a pair's two barriers related by its measured gap, and were 0.45 eV off for electrons and 0.53 for holes (root mean square), with the largest misses on wide gaps. Their differences between two substrates under one metal beat predicting none, though for electrons only narrowly without the gaps of over 5 eV, but those between two metals on one substrate didn't: they were 0.44 eV off against 0.38, though 70% of those measured at 0.2 eV or more had the right sign. The works were compared with those of 62 pairs, mostly from liquid drops on ceramics or glass and then raised by 28% (the median by which the solid metals' calculated surface energies exceed their liquids' measured surface tensions), and were 0.76 J/m² too high on average, most of all on nitrides, SiC and diamond, and their differences were worse than predicting none (1.04 against 0.54 J/m²). The dipole is unchecked. Where two metals' barriers were calculated to differ by 0.65 eV or more, the measured difference was typically a third of that, so a ranking of metals is the calculation's, and may not hold in real contacts. The 25 electron barriers that were calculated at 0.6 eV or less, with 1.5 eV or more for holes, were 0.5 eV too low on average. About a fifth of the library was added after this comparison: most of its magnets, ordered alloys and semimetals, every crystal of over 24 atoms, and those with Pr, Nd or a noble gas. Eleven electron barriers with those metals, seven of them Cr's, were then 0.77 eV off, or 0.43 without Cr on BN, which was 2.2 eV too low. Three more were stopped unfinished.", "properties": {"electron barrier": {"bar": "missed, with an error in a change of substrate of 0.63 eV, against a bar of 0.40 and 1.31 for predicting no change", "least_change_taken_as_resolved": "0.65 eV"}, "hole barrier": {"bar": "missed, with an error in a change of substrate of 0.80 eV, against a bar of 0.40 and 1.71 for predicting no change", "least_change_taken_as_resolved": "0.8 eV"}}, "failed": {"a barrier's change between two metals on one substrate": "an error of 0.44 eV, against a bar of 0.40 and 0.38 for predicting no change", "work of separation": "an error in a change of 1.04 J/m², against a bar of 0.45 and 0.54 for predicting no change"}}, "warnings": ["Nothing tests how far the two crystals would react in time, or whether this interface could be grown. Other faces, endings or oxygen contents can give very different values."], "caution": "Some of these results are doubtful; see the notes after them.", "substrate": {"formula": "Cu2ZnGeS4", "space_group": "I-42m", "lattice_lengths_A": [5.262, 5.262, 10.58], "face": "(001)", "cells_in_the_ending": 1, "outer_planes_before_relaxing": "Cu, S₂ at 1.3 Å, ZnGe at 2.6 Å (the cut goes through a plane of Cu₂, and leaves it partly filled, with Cu)", "on_the_relaxed_bare_face": "each element's outermost atom lies at a depth of 0.0 Å for Cu, 0.3 Å for S, 1.6 Å for Zn and 1.7 Å for Ge", "hse06_gap_eV": 1.66, "r2scan_rvv10_gap_without_spin_orbit_coupling_eV": 0.8, "spin_orbit_coupling_included": true, "bare_ionisation_energy_eV": 5.42, "bare_electron_affinity_eV": 3.75}, "film": {"formula": "Nb5Si3", "space_group": "I4/mcm", "lattice_lengths_A": [10.031, 10.031, 5.051], "face": "(100)", "cells_in_the_ending": 1, "outer_planes_before_relaxing": "Nb₂, Nb₂Si₂ at 0.8 Å, Nb₂ at 1.5 Å, Si₂ at 2.4 Å", "on_the_relaxed_bare_face": "each element's outermost atom lies at a depth of 0.0 Å for Nb and 0.4 Å for Si", "note": "The lattice lengths are the unstrained crystal's, and the bare levels the strained film's.", "bare_work_function_eV": 4.16}, "fit": "1 cell of Nb₅Si₃(100) on 2 of Cu₂ZnGeS₄(001), with [001] along [100], in 55.4 Å² and 128 atoms; the film is strained by +4.9% and +4.2% in the plane and −2.2% along its normal", "values": {"electron_barrier_eV": 1.12, "hole_barrier_eV": 0.54, "work_of_separation_J_per_m2": 2.85, "shortest_distance_across_A": 2.31, "interface_dipole_eV": -0.71}, "standard_errors": {"electron_barrier_eV": 0.2, "hole_barrier_eV": 0.2, "interface_dipole_eV": 0.2}, "definitions": {"electron_barrier_eV": "The substrate's conduction edge less the Fermi level.", "hole_barrier_eV": "The Fermi level less the substrate's valence edge.", "work_of_separation_J_per_m2": "The energy to part the interface into two relaxed slabs, with the film still strained.", "shortest_distance_across_A": "The shortest distance between an atom of the substrate and one of the film.", "interface_dipole_eV": "How far joining raises the film's levels against the substrate's, from where a common vacuum level puts them.", "standard_errors": "Rough allowances for tied endings, a field in a slab, charge in r²SCAN's bands or a semimetal's gap on the k-mesh. They aren't statistical, and leave out the method's own error."}, "search": ["the learned potential PET-MAD, with D3's dispersion, relaxed 30 placings of 3 pairs of endings, and has a work of separation of 3.14 J/m² for this one", "Cu₂ZnGeS₄ ends, before relaxing and in one cell of its face, in Cu, S₂ at 1.3 Å, ZnGe at 2.6 Å (the cut goes through a plane of Cu₂, and leaves it partly filled, with Cu)", "Nb₅Si₃ ends, before relaxing and in one cell of its face, in Nb₂, Nb₂Si₂ at 0.8 Å, Nb₂ at 1.5 Å, Si₂ at 2.4 Å"], "other_endings": ["in the same DFT with Nb₅Si₃ ending in Nb₂, Si₂ at 0.5 Å, Nb₂ at 1.4 Å, Nb₂Si₂ at 2.2 Å, which ranks 0.93 J/m² behind: electron barrier 0.71 eV, hole barrier 0.95 eV, dipole −0.03 eV and work of separation 1.77 J/m², with a bare work function of 4.44 eV for Nb₅Si₃ and Si–Cu nearest across (its joined cell's furthest atom, of Si, moved 0.19 Å)", "in the same DFT with Nb₅Si₃ ending in Si₂, Nb₂ at 0.5 Å, Nb₂ at 1.2 Å, Si₂ at 1.7 Å, which ranks 1.12 J/m² behind: electron barrier 0.67 eV, hole barrier 0.99 eV, dipole +0.13 eV and work of separation 1.74 J/m², with a bare work function of 4.55 eV for Nb₅Si₃ and Si–S nearest across (its joined cell's furthest atom, of S, moved 0.91 Å)"], "bonding": "shortest distance across 2.31 Å (Si–Cu, the film's atom first); contacts within 1.17 times their covalent radii and 0.7 Å of both atoms' shortest: Si–Cu 3.6 per nm² at 2.31–2.44 Å, Nb–S 14.4 per nm² at 2.43–2.55 Å, Nb–Cu 10.8 per nm² at 2.73–3.15 Å", "structure": {"cell_A": [[5.262, 0.0, 0.0], [0.0, 10.525, 0.0], [0.0, 0.0, 53.76]], "symbols": "Cu S S Zn Ge S S Cu Cu S S Zn Ge S S Cu Cu S S Zn Ge S S Cu Cu S S Zn Ge S S Cu Cu S S Zn Ge S S Cu Cu S S Zn Ge S S Cu Cu S S Zn Ge S S Cu Cu S S Zn Ge S S Cu Cu S S Zn Ge S S Cu Cu S S Zn Ge S S Cu Si Si Nb Nb Nb Nb Si Si Nb Nb Nb Nb Si Si Nb Nb Si Si Nb Nb Nb Nb Si Si Nb Nb Nb Nb Si Si Nb Nb Si Si Nb Nb Nb Nb Si Si Nb Nb Nb Nb Si Si Nb Nb", "substrate_atoms": 80, "positions_from_the_learned_potential_A": [[2.62, 0.0, 6.94], [1.22, 1.54, 7.2], [4.03, 3.74, 7.19], [5.26, 0.0, 8.53], [2.63, 2.63, 8.57], [1.36, 3.93, 9.93], [3.9, 1.35, 9.93], [0.0, 2.63, 11.2], [2.63, 0.0, 11.23], [3.99, 3.99, 12.52], [1.28, 1.28, 12.52], [2.63, 2.63, 13.87], [0.0, 0.0, 13.87], [3.99, 1.28, 15.21], [1.28, 3.99, 15.21], [2.63, 0.0, 16.51], [0.0, 2.63, 16.51], [1.36, 1.36, 17.81], [3.91, 3.91, 17.81], [0.0, 0.0, 19.16], [2.63, 2.63, 19.16], [1.36, 3.91, 20.5], [3.91, 1.36, 20.5], [0.0, 2.63, 21.8], [2.63, 0.0, 21.8], [3.99, 3.99, 23.1], [1.28, 1.28, 23.1], [2.63, 2.63, 24.45], [0.0, 0.0, 24.45], [3.99, 1.28, 25.79], [1.28, 3.99, 25.79], [2.6, 10.52, 27.14], [0.09, 2.56, 27.08], [1.3, 1.31, 28.5], [3.93, 3.88, 28.26], [4.77, 0.37, 29.76], [3.04, 2.31, 29.68], [1.62, 3.84, 30.94], [2.0, 0.83, 32.03], [2.16, 5.82, 32.11], [2.62, 5.27, 6.94], [1.22, 6.8, 7.2], [4.03, 9.0, 7.19], [5.26, 5.27, 8.53], [2.63, 7.9, 8.57], [1.36, 9.19, 9.93], [3.9, 6.61, 9.93], [0.0, 7.89, 11.2], [2.63, 5.27, 11.23], [3.99, 9.25, 12.52], [1.28, 6.54, 12.52], [2.63, 7.89, 13.87], [0.0, 5.26, 13.87], [3.99, 6.54, 15.21], [1.28, 9.25, 15.21], [2.63, 5.26, 16.51], [0.0, 7.89, 16.51], [1.36, 6.62, 17.81], [3.91, 9.17, 17.81], [0.0, 5.26, 19.16], [2.63, 7.89, 19.16], [1.36, 9.17, 20.5], [3.91, 6.62, 20.5], [0.0, 7.89, 21.8], [2.63, 5.26, 21.8], [3.99, 9.25, 23.1], [1.28, 6.54, 23.1], [2.63, 7.89, 24.45], [0.0, 5.26, 24.45], [3.99, 6.54, 25.79], [1.28, 9.25, 25.79], [2.63, 5.27, 27.09], [5.25, 7.92, 27.14], [1.4, 6.64, 28.38], [3.88, 9.17, 28.45], [0.13, 5.11, 29.55], [2.48, 8.01, 29.91], [4.71, 9.61, 31.91], [4.03, 6.47, 30.87], [1.72, 8.58, 32.14], [4.6, 3.56, 46.82], [1.96, 6.77, 46.82], [4.61, 0.88, 46.19], [1.96, 9.46, 46.18], [1.98, 4.33, 45.81], [4.6, 6.01, 45.81], [1.96, 1.57, 45.32], [4.6, 8.76, 45.32], [1.98, 7.51, 44.34], [4.61, 2.82, 44.34], [0.66, 10.43, 43.67], [3.29, 10.43, 43.68], [0.66, 5.17, 43.68], [3.29, 5.17, 43.68], [1.97, 2.86, 42.94], [4.61, 7.48, 42.93], [1.98, 8.74, 42.05], [4.6, 1.59, 42.05], [1.97, 5.99, 41.52], [4.61, 4.35, 41.52], [4.61, 9.61, 40.93], [1.98, 0.72, 40.92], [4.6, 6.87, 40.37], [1.98, 3.46, 40.37], [4.61, 2.19, 39.51], [1.97, 8.14, 39.5], [3.29, 5.17, 38.77], [0.66, 5.17, 38.77], [3.29, 10.43, 38.77], [0.66, 10.43, 38.77], [4.6, 8.14, 38.05], [1.98, 2.19, 38.06], [4.6, 3.46, 37.17], [1.97, 6.88, 37.16], [4.61, 0.7, 36.6], [1.98, 9.6, 36.61], [1.93, 4.37, 36.04], [4.6, 5.99, 36.05], [2.01, 1.62, 35.52], [4.6, 8.69, 35.48], [1.97, 7.41, 34.6], [4.64, 2.87, 34.64], [0.66, 10.45, 33.93], [3.3, 10.4, 33.89], [0.58, 5.17, 33.85], [3.36, 5.09, 33.96], [1.93, 2.92, 33.23], [4.52, 7.45, 33.12]], "relaxed_positions_A": [[2.62, 0.0, 6.94], [1.22, 1.54, 7.2], [4.03, 3.74, 7.19], [5.26, 0.0, 8.53], [2.63, 2.63, 8.57], [1.36, 3.93, 9.93], [3.9, 1.35, 9.93], [0.0, 2.63, 11.2], [2.63, 0.0, 11.23], [3.99, 3.99, 12.52], [1.28, 1.28, 12.52], [2.63, 2.63, 13.87], [0.0, 0.0, 13.87], [3.99, 1.28, 15.21], [1.28, 3.99, 15.21], [2.63, 0.0, 16.51], [0.0, 2.63, 16.51], [1.36, 1.36, 17.81], [3.91, 3.91, 17.81], [0.0, 0.0, 19.16], [2.63, 2.63, 19.16], [1.36, 3.91, 20.5], [3.91, 1.36, 20.5], [0.0, 2.63, 21.8], [2.63, 0.0, 21.8], [3.99, 3.99, 23.1], [1.28, 1.28, 23.1], [2.63, 2.63, 24.45], [0.0, 0.0, 24.45], [3.99, 1.28, 25.79], [1.28, 3.99, 25.79], [2.61, 10.53, 27.12], [0.06, 2.59, 27.09], [1.3, 1.3, 28.47], [3.92, 3.89, 28.28], [4.8, 0.37, 29.74], [3.02, 2.29, 29.68], [1.6, 3.8, 30.93], [1.98, 0.79, 32.02], [2.19, 5.79, 32.13], [2.62, 5.27, 6.94], [1.22, 6.8, 7.2], [4.03, 9.0, 7.19], [5.26, 5.27, 8.53], [2.63, 7.9, 8.57], [1.36, 9.19, 9.93], [3.9, 6.61, 9.93], [0.0, 7.89, 11.2], [2.63, 5.27, 11.23], [3.99, 9.25, 12.52], [1.28, 6.54, 12.52], [2.63, 7.89, 13.87], [0.0, 5.26, 13.87], [3.99, 6.54, 15.21], [1.28, 9.25, 15.21], [2.63, 5.26, 16.51], [0.0, 7.89, 16.51], [1.36, 6.62, 17.81], [3.91, 9.17, 17.81], [0.0, 5.26, 19.16], [2.63, 7.89, 19.16], [1.36, 9.17, 20.5], [3.91, 6.62, 20.5], [0.0, 7.89, 21.8], [2.63, 5.26, 21.8], [3.99, 9.25, 23.1], [1.28, 6.54, 23.1], [2.63, 7.89, 24.45], [0.0, 5.26, 24.45], [3.99, 6.54, 25.79], [1.28, 9.25, 25.79], [2.62, 5.28, 27.08], [5.25, 7.91, 27.14], [1.4, 6.64, 28.39], [3.88, 9.17, 28.44], [0.13, 5.1, 29.56], [2.48, 8.02, 29.9], [4.68, 9.65, 31.92], [4.02, 6.5, 30.87], [1.75, 8.59, 32.15], [4.59, 3.56, 46.85], [1.96, 6.76, 46.85], [4.6, 0.87, 46.22], [1.95, 9.45, 46.21], [1.97, 4.32, 45.84], [4.6, 6.0, 45.84], [1.96, 1.56, 45.35], [4.59, 8.75, 45.35], [1.97, 7.5, 44.37], [4.6, 2.82, 44.37], [0.65, 10.42, 43.7], [3.28, 10.42, 43.71], [0.65, 5.16, 43.71], [3.28, 5.16, 43.71], [1.97, 2.85, 42.97], [4.6, 7.47, 42.96], [1.97, 8.73, 42.08], [4.6, 1.59, 42.08], [1.97, 5.98, 41.55], [4.6, 4.34, 41.55], [4.6, 9.6, 40.95], [1.97, 0.71, 40.95], [4.6, 6.86, 40.4], [1.97, 3.45, 40.4], [4.61, 2.19, 39.54], [1.96, 8.13, 39.53], [3.28, 5.16, 38.8], [0.65, 5.16, 38.8], [3.28, 10.42, 38.8], [0.65, 10.42, 38.8], [4.6, 8.13, 38.08], [1.98, 2.18, 38.09], [4.6, 3.43, 37.18], [1.96, 6.89, 37.19], [4.6, 0.69, 36.65], [1.97, 9.61, 36.64], [1.93, 4.36, 36.06], [4.62, 6.0, 36.06], [2.0, 1.63, 35.55], [4.6, 8.69, 35.52], [2.0, 7.44, 34.62], [4.63, 2.84, 34.65], [0.65, 10.47, 33.95], [3.3, 10.45, 33.92], [0.58, 5.17, 33.86], [3.37, 5.08, 33.99], [1.93, 2.89, 33.24], [4.54, 7.48, 33.12]], "largest_force_eV_per_A": 0.04}, "notes_on_the_results": {"known_limit": "Against measurements of liquid metals on crystals with a gap, this method's works of separation did worse than predicting no change. They are those of ideal, clean faces, and can be many times the measured ones, above all on diamond, SiC and nitrides. Our DFT code often warns that a k-mesh, which is shifted off Γ, lacks the crystal's symmetry. For 107 bulk crystals with that warning, the HSE06 gaps were within 0.1 eV of VASP's. Its effect on the slabs is untested. ", "warnings": ["Cu₂ZnGeS₄'s bare levels, and so the dipole, are those of its partly filled plane, and may be far from a real surface's. So may the line-up, where the crystals hardly bond.", "The Fermi level has reached r²SCAN's own valence band, whose carriers hold it back, so the barriers are less sure. The edges are read just behind the relaxed atoms.", "The joined cell has rearranged, moving an atom of S in Cu₂ZnGeS₄ by 2.2 Å, and another search could end elsewhere.", "The crystals have begun to react or mix, and the values include that. These atoms have lost at least half of their shortest bonds to their own crystal, and are bonded to the other: 1 S of Cu₂ZnGeS₄ (from Zn to Nb)."]}, "run_times": ["structure search with the learned potential PET-MAD and D3 (128 atoms): 308 s on 16 vCPUs (Intel Xeon).", "r²SCAN+rVV10 potentials and edges of a bulk crystal in our DFT code (8 atoms): 7 s on 16 vCPUs (AMD EPYC).", "HSE06 band edges of a bulk crystal in our DFT code (8 atoms): 18 s on 16 vCPUs (AMD EPYC).", "r²SCAN+rVV10 relaxation of a slab in our DFT code, 7 runs (48 to 128 atoms): 59 to 944 s each on 16 vCPUs (AMD EPYC).", "r²SCAN+rVV10 single point of a slab in our DFT code, 7 runs (48 to 128 atoms): 37 to 616 s each on 16 vCPUs (AMD EPYC)."]}